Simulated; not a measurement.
{"material": "P4₂/mnm TaO₂(100) on Ia-3 Lu₂O₃(110)", "family": "metals on semiconductors and insulators", "design": {"substrate": "Lu2O3", "film": "TaO2", "fit": 1}, "method": "One abrupt interface between two stoichiometric slabs in vacuum, at 0 K, with the film strained to the substrate. Indices are on the axes of each space group's standard setting. Each crystal was relaxed beforehand in r²SCAN+rVV10 in VASP. The learned potential PET-MAD ranked its faces and endings, and with D3 chose the arrangement, and but for magnetic metals and some other magnets set the film's thinning and inner displacements and each slab's far face, which DFT holds as they are. r²SCAN+rVV10 in our DFT code (PAW, 480 eV, dipole correction) relaxed up to 6 Å on each side of the interface, and the same atoms of each slab alone, for up to three pairs of endings. The values are those of the pair with the highest work of separation less the cost of its two cuts, which is the potential's less what the bare slabs gain in DFT. That pair's bare film is then compared, by its shape, with a table, made once beforehand, of the substrates that this library's calculations relaxed for the same cut of its face. Here the most like of them lies clearly above the lowest in a cell that tiles this one, of those with no more paired anions. So the film is also started from that lowest slab, strained to fit, and relaxed and run in the same way as the search's. It ends 0.10 J/m² lower, so the work of separation, the film's bare levels and the dipole are that film's. Band edges are those of the unstrained bulk crystals in HSE06, plus any spin–orbit shift, lined up by the atoms' potentials in each slab's middle, and followed to the interface along any field there. The spin–orbit shifts of Lu₂O₃ are from r²SCAN in VASP.", "check_against_measurements": {"summary": "The barriers were compared with published measurements on 249 pairs, whatever face was measured and with a pair's two barriers related by its measured gap, and were 0.45 eV off for electrons and 0.53 for holes (root mean square), with the largest misses on wide gaps. Their differences between two substrates under one metal beat predicting none, though for electrons only narrowly without the gaps of over 5 eV, but those between two metals on one substrate didn't: they were 0.44 eV off against 0.38, though 70% of those measured at 0.2 eV or more had the right sign. The works were compared with those of 62 pairs, mostly from liquid drops on ceramics or glass and then raised by 28% (the median by which the solid metals' calculated surface energies exceed their liquids' measured surface tensions), and were 0.76 J/m² too high on average, most of all on nitrides, SiC and diamond, and their differences were worse than predicting none (1.04 against 0.54 J/m²). The dipole is unchecked. Where two metals' barriers were calculated to differ by 0.65 eV or more, the measured difference was typically a third of that, so a ranking of metals is the calculation's, and may not hold in real contacts. The 25 electron barriers that were calculated at 0.6 eV or less, with 1.5 eV or more for holes, were 0.5 eV too low on average. About a fifth of the library was added after this comparison: most of its magnets, ordered alloys and semimetals, every crystal of over 24 atoms, and those with Pr, Nd or a noble gas. Eleven electron barriers with those metals, seven of them Cr's, were then 0.77 eV off, or 0.43 without Cr on BN, which was 2.2 eV too low. Three more were stopped unfinished.", "properties": {"electron barrier": {"bar": "missed, with an error in a change of substrate of 0.63 eV, against a bar of 0.40 and 1.31 for predicting no change", "least_change_taken_as_resolved": "0.65 eV"}, "hole barrier": {"bar": "missed, with an error in a change of substrate of 0.80 eV, against a bar of 0.40 and 1.71 for predicting no change", "least_change_taken_as_resolved": "0.8 eV"}}, "failed": {"a barrier's change between two metals on one substrate": "an error of 0.44 eV, against a bar of 0.40 and 0.38 for predicting no change", "work of separation": "an error in a change of 1.04 J/m², against a bar of 0.45 and 0.54 for predicting no change"}}, "known_limit": "Against measurements of liquid metals on crystals with a gap, this method's works of separation did worse than predicting no change. They are those of ideal, clean faces, and can be many times the measured ones, above all on diamond, SiC and nitrides. Where our DFT code holds a lanthanide's 4f shell in the core, it uses pslibrary's PAW files with an added f projector. That projector was set by agreement with VASP, so a repeat in VASP isn't wholly independent.", "warnings": ["The 4f electrons of Lu are held in the core, as for a trivalent atom, by pslibrary's PAW files with an added f projector that was set by agreement with VASP.", "Only those faces of Lu₂O₃ that have small cells were tried, so it may have one of lower energy.", "Nothing tests how far the two crystals would react in time, or whether this interface could be grown. Other faces, endings or oxygen contents can give very different values."], "caution": "Some of these results are doubtful; see the notes after them.", "substrate": {"formula": "Lu2O3", "space_group": "Ia-3", "lattice_lengths_A": null, "face": "(110)", "cells_in_the_ending": 1, "outer_planes_before_relaxing": "Lu₃O₃, LuO₃ at 0.4 Å, LuO₃ at 1.8 Å, Lu₃O₂ at 2.2 Å", "on_the_relaxed_bare_face": "each element's outermost atom lies at a depth of 0.0 Å for O and 0.1 Å for Lu", "hse06_gap_eV": 5.72, "r2scan_rvv10_gap_without_spin_orbit_coupling_eV": 4.64, "spin_orbit_coupling_included": true, "bare_ionisation_energy_eV": 6.01, "bare_electron_affinity_eV": 0.29}, "film": {"formula": "TaO2", "space_group": "P4_2/mnm", "lattice_lengths_A": [4.948, 4.948, 2.853], "face": "(100)", "cells_in_the_ending": 1, "outer_planes_before_relaxing": "O, Ta at 1.1 Å, O at 2.1 Å, O at 2.5 Å", "on_the_relaxed_bare_face": "each element's outermost atom lies at a depth of 0.0 Å for O and 1.4 Å for Ta", "note": "The lattice lengths are the unstrained crystal's, and the bare levels the strained film's.", "bare_work_function_eV": 4.39}, "fit": null, "values": {"electron_barrier_eV": 1.88, "hole_barrier_eV": 3.83, "work_of_separation_J_per_m2": 2.06, "shortest_distance_across_A": 1.88, "interface_dipole_eV": 2.22}, "standard_errors": {}, "definitions": {"electron_barrier_eV": "The substrate's conduction edge less the Fermi level.", "hole_barrier_eV": "The Fermi level less the substrate's valence edge.", "work_of_separation_J_per_m2": "The energy to part the interface into two relaxed slabs, with the film still strained.", "shortest_distance_across_A": "The shortest distance between an atom of the substrate and one of the film.", "interface_dipole_eV": "How far joining raises the film's levels against the substrate's, from where a common vacuum level puts them."}, "search": ["the learned potential PET-MAD, with D3's dispersion, relaxed 32 placings of 2 pairs of endings, and has a work of separation of 2.04 J/m² for this one, against its own bare slabs", "Lu₂O₃ ends, before relaxing and in one cell of its face, in Lu₃O₃, LuO₃ at 0.4 Å, LuO₃ at 1.8 Å, Lu₃O₂ at 2.2 Å", "TaO₂ ends, before relaxing and in one cell of its face, in O, Ta at 1.1 Å, O at 2.1 Å, O at 2.5 Å"], "other_endings": ["with Lu₂O₃ ending in LuO₃, Lu₃O₂ at 0.4 Å, O at 0.6 Å, Lu₃O₃ at 2.0 Å, the search's own cells rank 0.13 J/m² behind in the same DFT, and that pair was taken no further"], "bonding": "shortest distance across 1.88 Å (Ta–O, the film's atom first); contacts within 1.17 times their covalent radii and 0.7 Å of both atoms' shortest: Ta–O 5.4 per nm² at 1.88–2.09 Å, O–Lu 9.4 per nm² at 2.10–2.70 Å", "structure": {"cell_A": [[5.912, 8.36, 0.0], [-11.824, 8.36, 0.0], [0.0, 0.0, 43.2]], "symbols": "O Lu O O Lu Lu O O Lu O Lu O O O Lu Lu O O O Lu O Lu O O Lu Lu O O Lu O Lu O O O Lu Lu O O O Lu O Lu O O Lu Lu O O Lu O Lu O O O Lu Lu O O O Lu O Lu O O Lu Lu O O Lu O Lu O O O Lu Lu O O O Lu O Lu O O Lu Lu O O Lu O Lu O O O Lu Lu O O O Lu O Lu O O Lu Lu O O Lu O Lu O O O Lu Lu O O O Lu O Lu O O Lu Lu O O Lu O Lu O O O Lu Lu O O O Lu O Lu O O Lu Lu O O Lu O Lu O O O Lu Lu O O O Lu O Lu O O Lu Lu O O Lu O Lu O O O Lu Lu O O O Lu O Lu O O Lu Lu O O Lu O Lu O O O Lu Lu O O O Lu O Ta O O Ta O O Ta O O Ta O O Ta O O Ta O O Ta O O Ta O O Ta O O Ta O O Ta O O Ta O O Ta O O Ta O O Ta O O Ta O O Ta O O Ta O O Ta O O Ta O O Ta O O Ta O O Ta O O Ta O O Ta O O Ta O O Ta O O Ta O O Ta O O Ta O O Ta O O Ta O O Ta O O Ta O O Ta O O Ta O O Ta O O Ta O O Ta O O Ta O O Ta O O Ta O O Ta O O Ta O O Ta O O Ta O O Ta O O Ta O O Ta O O Ta O", "substrate_atoms": 200, "positions_from_the_learned_potential_A": [[0.83, 4.13, 6.89], [-7.64, 8.57, 7.12], [-8.11, 10.65, 6.98], [-5.39, 14.08, 7.11], [1.49, 2.15, 7.3], [4.46, 6.32, 7.33], [2.37, 6.75, 7.13], [-3.62, 10.23, 7.48], [-1.2, 4.03, 7.47], [-9.64, 8.37, 7.52], [1.67, 5.17, 8.56], [5.08, 7.59, 8.85], [-6.75, 9.13, 8.9], [-7.91, 13.41, 8.88], [-7.57, 11.25, 8.98], [-1.66, 7.02, 8.89], [-5.45, 11.64, 9.14], [2.0, 3.0, 9.17], [-0.44, 5.22, 9.13], [-4.6, 9.59, 9.24], [-0.72, 8.26, 10.49], [4.23, 6.41, 10.62], [1.97, 6.21, 10.57], [-0.43, 2.23, 10.77], [-4.42, 12.55, 10.84], [-7.4, 8.36, 10.85], [-5.46, 14.49, 10.91], [-7.89, 10.52, 11.07], [-10.14, 10.32, 11.07], [-5.19, 8.43, 11.18], [-1.28, 7.18, 12.42], [-5.46, 11.49, 12.5], [-7.9, 13.77, 12.51], [-0.45, 5.08, 12.59], [1.67, 5.5, 12.66], [-4.24, 9.68, 12.66], [1.98, 3.36, 12.74], [0.83, 7.59, 12.82], [-10.99, 9.13, 12.83], [-7.59, 11.63, 12.9], [3.79, 8.36, 14.15], [-4.63, 12.68, 14.23], [-2.25, 6.5, 14.24], [-8.16, 10.13, 14.39], [4.43, 6.27, 14.47], [1.48, 2.09, 14.47], [-0.7, 2.41, 14.56], [2.25, 6.04, 14.71], [1.67, 8.22, 14.71], [-6.74, 12.55, 14.79], [-4.24, 9.27, 16.04], [2.12, 3.41, 16.12], [-0.83, 4.95, 16.13], [-10.85, 9.18, 16.21], [-1.67, 7.04, 16.28], [-7.59, 11.22, 16.28], [0.45, 7.46, 16.36], [4.94, 7.13, 16.44], [-6.36, 9.41, 16.45], [1.28, 5.36, 16.52], [-6.62, 12.45, 17.77], [1.28, 2.23, 17.85], [-3.93, 10.41, 17.86], [2.51, 6.41, 18.01], [-7.39, 8.36, 18.09], [-1.48, 4.18, 18.09], [-8.42, 10.31, 18.18], [-1.98, 6.31, 18.33], [-7.19, 14.49, 18.33], [0.7, 4.27, 18.41], [-7.2, 11.37, 19.69], [0.41, 7.33, 19.81], [-10.85, 9.66, 19.8], [-6.34, 9.28, 19.83], [-4.23, 9.7, 19.95], [1.64, 5.48, 19.88], [4.93, 7.57, 19.89], [-5.04, 11.8, 20.19], [-8.07, 13.34, 20.02], [-1.71, 7.49, 20.19], [0.71, 4.08, 21.51], [-7.5, 8.48, 21.49], [-8.12, 10.61, 21.55], [-5.24, 14.37, 21.64], [-10.28, 10.34, 21.76], [4.37, 6.31, 21.65], [2.2, 6.64, 21.8], [-3.81, 9.96, 22.14], [-1.38, 4.17, 22.03], [-9.53, 8.29, 21.96], [1.7, 5.1, 23.24], [4.9, 7.15, 23.97], [-6.94, 9.19, 23.78], [-8.14, 13.06, 22.71], [-7.6, 11.32, 23.57], [-1.86, 7.24, 23.78], [-5.41, 11.47, 23.76], [2.02, 2.91, 23.87], [-0.45, 5.0, 24.04], [-4.63, 9.44, 24.03], [-2.13, 12.49, 6.89], [1.23, 8.57, 7.12], [0.76, 10.65, 6.98], [-2.43, 5.72, 7.11], [-1.47, 10.51, 7.3], [-4.41, 6.32, 7.33], [-6.49, 6.75, 7.13], [-0.66, 1.87, 7.48], [-4.16, 12.39, 7.47], [-0.77, 8.37, 7.52], [-7.2, 5.17, 8.56], [-3.79, 7.59, 8.85], [2.12, 9.13, 8.9], [-4.96, 5.05, 8.88], [1.3, 11.25, 8.98], [-4.62, 15.38, 8.89], [-2.5, 3.28, 9.14], [-0.96, 11.36, 9.17], [-3.39, 13.58, 9.13], [-1.64, 1.23, 9.24], [-9.59, 8.26, 10.49], [-4.64, 6.41, 10.62], [-6.9, 6.21, 10.57], [-3.39, 10.59, 10.77], [-1.47, 4.19, 10.84], [1.47, 8.36, 10.85], [-2.51, 6.13, 10.91], [0.98, 10.52, 11.07], [-1.27, 10.32, 11.07], [3.67, 8.43, 11.18], [-4.24, 15.54, 12.42], [-2.51, 3.13, 12.5], [-4.94, 5.41, 12.51], [-3.4, 13.44, 12.59], [-7.19, 5.5, 12.66], [-1.28, 1.32, 12.66], [-0.97, 11.72, 12.74], [-8.04, 7.59, 12.82], [-2.12, 9.13, 12.83], [-4.63, 3.27, 12.9], [-5.08, 8.36, 14.15], [-1.67, 4.32, 14.23], [-5.21, 14.86, 14.24], [0.7, 10.13, 14.39], [-4.43, 6.27, 14.47], [-1.48, 10.45, 14.47], [-3.66, 10.77, 14.56], [-6.62, 6.04, 14.71], [-7.19, 8.22, 14.71], [-3.79, 4.18, 14.79], [-1.28, 0.91, 16.04], [-0.83, 11.77, 16.12], [-3.79, 13.31, 16.13], [-1.98, 9.18, 16.21], [-4.63, 15.4, 16.28], [1.28, 11.22, 16.28], [-8.42, 7.46, 16.36], [-3.93, 7.13, 16.44], [2.51, 9.41, 16.45], [-7.59, 5.36, 16.52], [-3.66, 4.09, 17.77], [-1.67, 10.59, 17.85], [-0.97, 2.05, 17.86], [-6.36, 6.41, 18.01], [1.48, 8.36, 18.09], [-4.43, 12.54, 18.09], [0.45, 10.31, 18.18], [-4.94, 14.68, 18.33], [-4.24, 6.13, 18.33], [-2.25, 12.63, 18.41], [1.65, 11.35, 19.72], [-8.39, 7.31, 19.76], [-1.98, 9.65, 19.92], [2.5, 9.26, 19.87], [-1.3, 1.33, 19.97], [-7.23, 5.47, 19.91], [-3.91, 7.54, 20.0], [-2.05, 3.51, 20.1], [-5.1, 4.98, 20.01], [-10.54, 7.48, 20.1], [-2.16, 12.55, 21.54], [1.2, 8.48, 21.51], [0.61, 10.54, 21.5], [-2.33, 6.06, 21.95], [-1.52, 10.39, 22.06], [-4.5, 6.22, 21.66], [-6.57, 6.63, 21.85], [-0.23, 0.68, 22.21], [-4.25, 12.41, 22.12], [-0.93, 8.29, 22.18], [-7.0, 5.09, 23.35], [-4.28, 7.09, 24.3], [2.18, 8.89, 23.85], [-5.07, 4.54, 22.66], [1.62, 11.2, 23.43], [-4.82, 15.68, 23.36], [-2.41, 2.4, 22.49], [-0.21, 10.39, 24.13], [-4.22, 13.79, 24.07], [4.32, 9.29, 23.76], [-1.45, 10.64, 36.31], [-0.46, 9.53, 35.06], [-5.3, 5.2, 34.27], [0.39, 10.75, 33.87], [-0.18, 12.44, 32.74], [-4.26, 4.16, 31.74], [-1.05, 11.22, 31.46], [-0.47, 9.53, 30.36], [-5.24, 5.27, 29.43], [0.61, 10.73, 29.09], [-0.3, 12.3, 28.3], [-4.37, 4.06, 27.26], [-1.02, 11.15, 26.88], [-0.55, 9.47, 25.71], [-5.59, 4.86, 25.07], [-4.41, 6.46, 36.31], [-3.42, 5.35, 35.06], [-2.34, 9.38, 34.27], [-2.56, 6.57, 33.87], [-3.14, 8.26, 32.74], [-1.31, 8.34, 31.74], [-4.0, 7.04, 31.46], [-3.42, 5.35, 30.36], [-2.32, 9.43, 29.45], [-2.43, 6.56, 29.04], [-3.2, 8.22, 28.13], [-1.47, 8.26, 27.14], [-4.13, 6.93, 26.97], [-3.84, 5.25, 25.88], [-2.5, 9.22, 24.75], [-3.82, 12.31, 36.31], [-2.83, 11.2, 35.06], [-7.66, 6.87, 34.27], [-1.97, 12.42, 33.87], [-2.55, 14.11, 32.74], [-6.63, 5.83, 31.74], [-3.41, 12.89, 31.46], [-2.83, 11.2, 30.36], [-7.6, 6.98, 29.35], [-2.09, 12.6, 29.08], [-2.71, 14.26, 27.97], [-6.7, 5.7, 27.26], [-3.31, 12.89, 26.59], [-2.71, 11.11, 25.72], [-7.56, 6.74, 24.61], [-6.77, 8.13, 36.31], [-5.78, 7.02, 35.06], [-4.71, 11.05, 34.27], [-4.93, 8.24, 33.87], [-5.5, 9.93, 32.74], [-3.67, 10.01, 31.74], [-6.37, 8.71, 31.46], [-5.79, 7.02, 30.36], [-4.6, 11.17, 29.32], [-5.0, 8.38, 29.05], [-5.57, 10.08, 27.95], [-3.65, 9.84, 27.11], [-6.09, 8.84, 26.4], [-5.86, 6.76, 25.84], [-2.42, 11.8, 24.02], [-6.18, 13.98, 36.31], [-5.19, 12.87, 35.06], [-10.03, 8.54, 34.27], [-4.34, 14.09, 33.87], [-4.91, 15.78, 32.74], [-8.99, 7.5, 31.74], [-5.77, 14.56, 31.46], [-5.2, 12.88, 30.36], [-9.98, 8.66, 29.31], [-4.43, 14.12, 29.03], [-4.85, 15.81, 27.89], [-8.92, 7.61, 26.91], [-5.69, 14.65, 26.44], [-5.01, 12.66, 25.38], [-9.73, 8.73, 24.71], [-9.14, 9.8, 36.31], [-8.15, 8.69, 35.06], [-7.07, 12.72, 34.27], [-7.29, 9.91, 33.87], [-7.87, 11.6, 32.74], [-6.04, 11.68, 31.74], [-8.73, 10.38, 31.46], [-8.15, 8.7, 30.36], [-7.01, 12.79, 29.34], [-7.34, 9.87, 28.96], [-7.76, 11.6, 27.93], [-6.01, 11.8, 26.93], [-8.48, 10.43, 26.24], [-7.84, 8.49, 25.45], [-6.98, 12.94, 24.97], [3.28, 7.29, 36.31], [4.27, 6.18, 35.06], [-0.57, 1.85, 34.27], [5.12, 7.4, 33.87], [4.55, 9.1, 32.74], [0.47, 0.82, 31.74], [3.68, 7.88, 31.46], [4.26, 6.19, 30.36], [-0.48, 1.97, 29.29], [5.09, 7.42, 28.91], [4.58, 9.2, 27.89], [0.49, 0.85, 26.87], [3.74, 8.16, 26.28], [4.27, 6.23, 25.64], [-0.36, 2.31, 24.78], [0.32, 3.11, 36.31], [1.31, 2.0, 35.06], [2.39, 6.03, 34.27], [2.16, 3.22, 33.87], [1.59, 4.92, 32.74], [3.42, 5.0, 31.74], [0.73, 3.69, 31.46], [1.31, 2.01, 30.36], [2.43, 6.11, 29.38], [2.18, 3.22, 28.9], [1.53, 5.02, 27.93], [3.42, 5.06, 27.08], [1.03, 3.73, 26.44], [-10.4, 10.37, 25.52], [2.48, 6.29, 24.88], [0.91, 8.96, 36.31], [1.9, 7.86, 35.06], [-2.93, 3.52, 34.27], [2.76, 9.07, 33.87], [2.18, 10.77, 32.74], [-1.9, 2.49, 31.74], [1.32, 9.55, 31.46], [1.9, 7.86, 30.36], [-2.85, 3.66, 29.35], [2.82, 8.99, 29.01], [2.42, 10.7, 28.01], [-1.79, 2.73, 26.93], [1.36, 9.77, 26.57], [1.7, 8.05, 25.56], [-2.82, 4.05, 24.72], [-2.04, 4.78, 36.31], [-1.05, 3.68, 35.06], [0.02, 7.71, 34.27], [-0.2, 4.89, 33.87], [-0.77, 6.59, 32.74], [1.06, 6.67, 31.74], [-1.64, 5.37, 31.46], [-1.06, 3.68, 30.36], [0.1, 7.82, 29.33], [-0.2, 4.89, 29.08], [-0.66, 6.5, 27.91], [1.2, 6.84, 27.07], [-1.87, 5.68, 26.46], [-0.9, 4.09, 25.71], [-0.08, 7.63, 24.84]], "relaxed_positions_A": [[0.83, 4.13, 6.89], [-7.64, 8.57, 7.12], [-8.11, 10.65, 6.98], [-5.39, 14.08, 7.11], [1.49, 2.15, 7.3], [4.46, 6.32, 7.33], [2.37, 6.75, 7.13], [-3.62, 10.23, 7.48], [-1.2, 4.03, 7.47], [-9.64, 8.37, 7.52], [1.67, 5.17, 8.56], [5.08, 7.59, 8.85], [-6.75, 9.13, 8.9], [-7.91, 13.41, 8.88], [-7.57, 11.25, 8.98], [-1.66, 7.02, 8.89], [-5.45, 11.64, 9.14], [2.0, 3.0, 9.17], [-0.44, 5.22, 9.13], [-4.6, 9.59, 9.24], [-0.72, 8.26, 10.49], [4.23, 6.41, 10.62], [1.97, 6.21, 10.57], [-0.43, 2.23, 10.77], [-4.42, 12.55, 10.84], [-7.4, 8.36, 10.85], [-5.46, 14.49, 10.91], [-7.89, 10.52, 11.07], [-10.14, 10.32, 11.07], [-5.19, 8.43, 11.18], [-1.28, 7.18, 12.42], [-5.46, 11.49, 12.5], [-7.9, 13.77, 12.51], [-0.45, 5.08, 12.59], [1.67, 5.5, 12.66], [-4.24, 9.68, 12.66], [1.98, 3.36, 12.74], [0.83, 7.59, 12.82], [-10.99, 9.13, 12.83], [-7.59, 11.63, 12.9], [3.79, 8.36, 14.15], [-4.63, 12.68, 14.23], [-2.25, 6.5, 14.24], [-8.16, 10.13, 14.39], [4.43, 6.27, 14.47], [1.48, 2.09, 14.47], [-0.7, 2.41, 14.56], [2.25, 6.04, 14.71], [1.67, 8.22, 14.71], [-6.74, 12.55, 14.79], [-4.24, 9.27, 16.04], [2.12, 3.41, 16.12], [-0.83, 4.95, 16.13], [-10.85, 9.18, 16.21], [-1.67, 7.04, 16.28], [-7.59, 11.22, 16.28], [0.45, 7.46, 16.36], [4.94, 7.13, 16.44], [-6.36, 9.41, 16.45], [1.28, 5.36, 16.52], [-6.62, 12.45, 17.77], [1.28, 2.23, 17.85], [-3.93, 10.41, 17.86], [2.51, 6.41, 18.01], [-7.39, 8.36, 18.09], [-1.48, 4.18, 18.09], [-8.42, 10.31, 18.18], [-1.98, 6.31, 18.33], [-7.19, 14.49, 18.33], [0.7, 4.27, 18.41], [-7.19, 11.37, 19.68], [0.42, 7.34, 19.76], [-10.86, 9.66, 19.78], [-6.33, 9.28, 19.81], [-4.21, 9.72, 19.92], [1.65, 5.49, 19.87], [4.91, 7.56, 19.87], [-5.05, 11.81, 20.13], [-8.08, 13.33, 19.98], [-1.7, 7.52, 20.14], [0.72, 4.06, 21.45], [-7.52, 8.47, 21.45], [-8.13, 10.58, 21.5], [-5.27, 14.37, 21.57], [-10.28, 10.32, 21.74], [4.36, 6.28, 21.64], [2.17, 6.62, 21.75], [-3.74, 10.16, 22.01], [-1.36, 4.15, 21.98], [-9.54, 8.27, 21.93], [1.68, 5.06, 23.18], [4.85, 7.11, 23.84], [-6.95, 9.18, 23.74], [-8.18, 13.03, 22.64], [-7.62, 11.31, 23.53], [-1.88, 7.28, 23.59], [-5.44, 11.49, 23.63], [2.0, 2.92, 23.78], [-0.49, 4.99, 23.98], [-4.58, 9.43, 23.8], [-2.13, 12.49, 6.89], [1.23, 8.57, 7.12], [0.76, 10.65, 6.98], [-2.43, 5.72, 7.11], [-1.47, 10.51, 7.3], [-4.41, 6.32, 7.33], [-6.49, 6.75, 7.13], [-0.66, 1.87, 7.48], [-4.16, 12.39, 7.47], [-0.77, 8.37, 7.52], [-7.2, 5.17, 8.56], [-3.79, 7.59, 8.85], [2.12, 9.13, 8.9], [-4.96, 5.05, 8.88], [1.3, 11.25, 8.98], [-4.62, 15.38, 8.89], [-2.5, 3.28, 9.14], [-0.96, 11.36, 9.17], [-3.39, 13.58, 9.13], [-1.64, 1.23, 9.24], [-9.59, 8.26, 10.49], [-4.64, 6.41, 10.62], [-6.9, 6.21, 10.57], [-3.39, 10.59, 10.77], [-1.47, 4.19, 10.84], [1.47, 8.36, 10.85], [-2.51, 6.13, 10.91], [0.98, 10.52, 11.07], [-1.27, 10.32, 11.07], [3.67, 8.43, 11.18], [-4.24, 15.54, 12.42], [-2.51, 3.13, 12.5], [-4.94, 5.41, 12.51], [-3.4, 13.44, 12.59], [-7.19, 5.5, 12.66], [-1.28, 1.32, 12.66], [-0.97, 11.72, 12.74], [-8.04, 7.59, 12.82], [-2.12, 9.13, 12.83], [-4.63, 3.27, 12.9], [-5.08, 8.36, 14.15], [-1.67, 4.32, 14.23], [-5.21, 14.86, 14.24], [0.7, 10.13, 14.39], [-4.43, 6.27, 14.47], [-1.48, 10.45, 14.47], [-3.66, 10.77, 14.56], [-6.62, 6.04, 14.71], [-7.19, 8.22, 14.71], [-3.79, 4.18, 14.79], [-1.28, 0.91, 16.04], [-0.83, 11.77, 16.12], [-3.79, 13.31, 16.13], [-1.98, 9.18, 16.21], [-4.63, 15.4, 16.28], [1.28, 11.22, 16.28], [-8.42, 7.46, 16.36], [-3.93, 7.13, 16.44], [2.51, 9.41, 16.45], [-7.59, 5.36, 16.52], [-3.66, 4.09, 17.77], [-1.67, 10.59, 17.85], [-0.97, 2.05, 17.86], [-6.36, 6.41, 18.01], [1.48, 8.36, 18.09], [-4.43, 12.54, 18.09], [0.45, 10.31, 18.18], [-4.94, 14.68, 18.33], [-4.24, 6.13, 18.33], [-2.25, 12.63, 18.41], [1.66, 11.35, 19.69], [-8.4, 7.32, 19.73], [-1.98, 9.67, 19.86], [2.5, 9.25, 19.84], [-1.3, 1.32, 20.0], [-7.19, 5.49, 19.89], [-3.9, 7.57, 19.96], [-2.05, 3.47, 20.05], [-5.09, 4.96, 19.95], [-10.56, 7.49, 20.1], [-2.12, 12.6, 21.48], [1.2, 8.47, 21.47], [0.63, 10.54, 21.44], [-2.22, 6.04, 21.77], [-1.5, 10.45, 22.02], [-4.43, 6.26, 21.66], [-6.55, 6.64, 21.76], [-0.23, 0.69, 22.15], [-4.21, 12.44, 22.06], [-0.94, 8.35, 22.07], [-6.94, 5.15, 23.26], [-4.05, 7.42, 23.44], [2.16, 8.88, 23.73], [-5.03, 4.55, 22.62], [1.64, 11.18, 23.32], [-4.87, 15.66, 23.3], [-2.37, 2.39, 22.43], [-0.19, 10.5, 24.09], [-4.21, 13.79, 23.96], [4.3, 9.25, 23.71], [-1.52, 10.61, 36.26], [-0.53, 9.5, 35.01], [-5.36, 5.17, 34.22], [0.33, 10.72, 33.82], [-0.25, 12.41, 32.69], [-4.33, 4.13, 31.69], [-1.11, 11.19, 31.41], [-0.53, 9.5, 30.31], [-5.37, 5.13, 29.46], [0.63, 10.56, 29.03], [-0.47, 12.09, 28.46], [-4.53, 3.97, 27.25], [-1.09, 11.15, 26.85], [-0.58, 9.5, 25.64], [-5.43, 5.25, 24.93], [-4.47, 6.43, 36.26], [-3.48, 5.32, 35.01], [-2.41, 9.35, 34.22], [-2.63, 6.54, 33.82], [-3.2, 8.23, 32.69], [-1.37, 8.31, 31.69], [-4.07, 7.01, 31.41], [-3.49, 5.32, 30.31], [-2.46, 9.32, 29.38], [-2.63, 6.53, 28.9], [-3.24, 8.28, 28.0], [-1.51, 8.29, 27.0], [-4.16, 7.02, 26.55], [-3.84, 5.12, 25.99], [-2.51, 9.32, 24.6], [-3.88, 12.28, 36.26], [-2.89, 11.17, 35.01], [-7.73, 6.84, 34.22], [-2.04, 12.39, 33.82], [-2.61, 14.08, 32.69], [-6.69, 5.8, 31.69], [-3.48, 12.86, 31.41], [-2.9, 11.18, 30.31], [-7.66, 6.98, 29.26], [-2.28, 12.6, 29.03], [-2.84, 14.25, 27.94], [-6.81, 5.48, 27.3], [-3.38, 12.89, 26.49], [-2.72, 11.15, 25.61], [-7.52, 6.73, 24.59], [-6.84, 8.1, 36.26], [-5.85, 6.99, 35.01], [-4.77, 11.02, 34.22], [-4.99, 8.21, 33.82], [-5.57, 9.9, 32.69], [-3.74, 9.98, 31.69], [-6.43, 8.68, 31.41], [-5.85, 7.0, 30.31], [-4.69, 11.11, 29.3], [-5.06, 8.2, 28.9], [-5.61, 10.04, 27.94], [-3.75, 9.88, 26.93], [-6.22, 8.77, 26.43], [-6.15, 6.72, 26.1], [-2.36, 11.9, 23.94], [-6.25, 13.95, 36.26], [-5.26, 12.84, 35.01], [-10.09, 8.51, 34.22], [-4.4, 14.06, 33.82], [-4.98, 15.76, 32.69], [-9.06, 7.48, 31.69], [-5.84, 14.53, 31.41], [-5.26, 12.85, 30.31], [-10.04, 8.64, 29.28], [-4.56, 14.11, 28.96], [-4.92, 15.82, 27.85], [-9.06, 7.65, 26.82], [-5.74, 14.67, 26.32], [-5.05, 12.68, 25.26], [-9.83, 8.72, 24.6], [-9.2, 9.77, 36.26], [-8.21, 8.66, 35.01], [-7.14, 12.69, 34.22], [-7.36, 9.88, 33.82], [-7.93, 11.58, 32.69], [-6.1, 11.66, 31.69], [-8.8, 10.35, 31.41], [-8.22, 8.67, 30.31], [-7.07, 12.78, 29.26], [-7.43, 9.87, 28.92], [-7.81, 11.58, 27.87], [-6.01, 11.69, 26.82], [-8.52, 10.45, 26.14], [-7.93, 8.52, 25.38], [-7.02, 12.93, 24.88], [3.21, 7.26, 36.26], [4.2, 6.16, 35.01], [-0.63, 1.82, 34.22], [5.06, 7.37, 33.82], [4.48, 9.07, 32.69], [0.4, 0.79, 31.69], [3.62, 7.85, 31.41], [4.2, 6.16, 30.31], [-0.53, 1.95, 29.26], [5.01, 7.39, 28.86], [4.53, 9.18, 27.84], [0.47, 0.9, 26.82], [3.73, 8.16, 26.12], [4.23, 6.2, 25.62], [-0.41, 2.31, 24.68], [0.25, 3.08, 36.26], [1.25, 1.98, 35.01], [2.32, 6.0, 34.22], [2.1, 3.19, 33.82], [1.52, 4.89, 32.69], [3.36, 4.97, 31.69], [0.66, 3.67, 31.41], [1.24, 1.98, 30.31], [2.37, 6.08, 29.34], [2.14, 3.19, 28.85], [1.43, 5.03, 27.88], [3.4, 5.08, 27.02], [1.03, 3.74, 26.35], [-10.46, 10.35, 25.46], [2.45, 6.27, 24.77], [0.85, 8.94, 36.26], [1.84, 7.83, 35.01], [-3.0, 3.5, 34.22], [2.69, 9.05, 33.82], [2.12, 10.74, 32.69], [-1.96, 2.46, 31.69], [1.25, 9.52, 31.41], [1.83, 7.83, 30.31], [-2.91, 3.64, 29.28], [2.79, 8.92, 28.95], [2.4, 10.63, 27.97], [-1.8, 2.77, 26.87], [1.35, 9.73, 26.44], [1.66, 8.0, 25.44], [-2.92, 4.02, 24.71], [-2.11, 4.75, 36.26], [-1.12, 3.65, 35.01], [-0.04, 7.68, 34.22], [-0.27, 4.86, 33.82], [-0.84, 6.56, 32.69], [0.99, 6.64, 31.69], [-1.7, 5.34, 31.41], [-1.12, 3.65, 30.31], [0.01, 7.77, 29.29], [-0.29, 4.85, 29.02], [-0.71, 6.5, 27.86], [1.17, 6.86, 26.97], [-1.93, 5.66, 26.42], [-0.88, 4.09, 25.68], [-0.11, 7.67, 24.7]], "largest_force_eV_per_A": 0.135}, "notes_on_the_results": {"warnings": ["The joined cell has rearranged, moving an atom of O in Lu₂O₃ by 1.5 Å and an atom of O in TaO₂ by 2.5 Å, and another search could end elsewhere.", "The crystals have begun to react or mix, and the values include that. These atoms have lost at least half of their shortest bonds to their own crystal, and are bonded to the other: 1 O of TaO₂ (from Ta to Lu).", "Relaxation hadn't settled in the joined cell (0.14 eV/Å).", "The joined cell is the search's own, and wasn't started again from the lower bare film, so it may not be the lowest. A lower one would have a higher work, and could have another line-up and dipole.", "The comparison with measurements had each search's own bare slabs and joined cell, so it doesn't test a work that is found this way."], "why_null": "Values of lattice_lengths_A and fit that aren't known to be sound are left out."}, "run_times": ["structure search with the learned potential PET-MAD and D3 (350 atoms): 1,671 s on 16 vCPUs (AMD EPYC).", "r²SCAN+rVV10 potentials and edges of a bulk crystal in our DFT code (40 atoms): 13 s on 16 vCPUs (AMD EPYC).", "HSE06 band edges of a bulk crystal in our DFT code (40 atoms): 102 s on 60 vCPUs (AMD EPYC).", "r²SCAN+rVV10 relaxation of a slab in our DFT code, 8 runs (200 to 350 atoms): 1,338 to 15,620 s each on 16 vCPUs (AMD EPYC).", "r²SCAN+rVV10 single point of a slab in our DFT code, 2 runs (350 atoms): 2,613 to 2,683 s each on 60 vCPUs (Intel Xeon).", "r²SCAN+rVV10 single point of a slab in our DFT code, 2 runs (200 atoms): 1,404 to 2,066 s each on 16 vCPUs (AMD EPYC, Intel Xeon).", "r²SCAN+rVV10 relaxation of a slab in our DFT code (150 atoms): 281 s on 16 vCPUs (AMD EPYC).", "r²SCAN+rVV10 single point of a slab in our DFT code (150 atoms): 149 s on 16 vCPUs (AMD EPYC).", "r²SCAN+rVV10 relaxation of the film that starts from the table's slab in our DFT code (150 atoms): 316 s on 16 vCPUs (Intel Xeon).", "r²SCAN+rVV10 single point of the film that starts from the table's slab in our DFT code (150 atoms): 294 s on 16 vCPUs (Intel Xeon).", "HSE06 band edges of Lu₂O₃, at listed points and over the zone, in our DFT code (40 atoms): 25 s on 16 vCPUs (AMD EPYC)."]}